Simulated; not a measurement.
{"series": "Si as a solute at steps", "what_changes": "the surface and its step", "about": "These values are gathered from the members' own records, and the series may have further members that aren't given here. A pair of members is compared in the methods that have both. The methods disagree on it if two put it in opposite orders, each by more than any stated margin, and it's otherwise too close to tell if one is within that margin. Signs are counted likewise. A percentage is null where the mean size is within the margin. Agreement between methods doesn't show that they're right.", "quantities": [{"quantity": "the binding to the step, in eV", "methods_and_checks": [{"for": ["the A step (close-packed, with a square microfacet) on Cu(111)", "the B step (close-packed, with a triangular microfacet) on Cu(111)", "the step along [011] on Cu(100)"], "about": "Single points in VASP on PBEsol's structures, each stretched to the method's own bulk lattice, at 0 K and with no reconstruction. The k-mesh is about 1.4 times as dense each way as our usual one. The method missed our check of whether guests gather at steps: r²SCAN+rVV10 matched 27 of 29 observations on our usual k-mesh, but so does always guessing steps. The cell's size is the largest numerical error that we found. In PBEsol tests of guests on Cu, Mo and Ru, terraces about 1.5 times as wide moved the binding by 0.01 to 0.12 eV, which is 5 to 40% of those over 0.1 eV."}, {"for": ["the A step (close-packed, with a square microfacet) on Ru(0001)", "the B step (close-packed, with a triangular microfacet) on Ir(111)", "the B step (close-packed, with a triangular microfacet) on Rh(111)", "the B step (close-packed, with a triangular microfacet) on Ru(0001)", "the step along [1-11] on Mo(110)", "the step along [1-11] on W(110)"], "about": "Single points in VASP on PBEsol's structures, each stretched to the method's own bulk lattice, at 0 K and with no reconstruction. The method missed our check of whether guests gather at steps: r²SCAN+rVV10 matched 27 of 29 observations on our usual k-mesh, but so does always guessing steps. The cell's size is the largest numerical error that we found. In PBEsol tests of guests on Cu, Mo and Ru, terraces about 1.5 times as wide moved the binding by 0.01 to 0.12 eV, which is 5 to 40% of those over 0.1 eV."}, {"for": ["the B step (close-packed, with a triangular microfacet) on Al(111)"], "about": "Single points in VASP on PBEsol's structures, each stretched to the method's own bulk lattice, at 0 K and with no reconstruction. The k-mesh is about 1.7 times as dense each way as our usual one. The method missed our check of whether guests gather at steps: r²SCAN+rVV10 matched 27 of 29 observations on our usual k-mesh, but so does always guessing steps. The cell's size is the largest numerical error that we found. In PBEsol tests of guests on Cu, Mo and Ru, terraces about 1.5 times as wide moved the binding by 0.01 to 0.12 eV, which is 5 to 40% of those over 0.1 eV."}, {"for": ["the B step (close-packed, with a triangular microfacet) on fcc Co(111)"], "about": "Single points in VASP on PBEsol's structures, each stretched to the method's own bulk lattice, at 0 K and with no reconstruction. The method missed our check of whether guests gather at steps: r²SCAN+rVV10 matched 27 of 29 observations on our usual k-mesh, but so does always guessing steps. The cell's size is the largest numerical error that we found. In PBEsol tests of guests on Cu, Mo and Ru, terraces about 1.5 times as wide moved the binding by 0.01 to 0.12 eV, which is 5 to 40% of those over 0.1 eV. For cobalt, r²SCAN+rVV10 may be unreliable. Unlike PBEsol, RPBE and the LDA, it puts the fcc crystal below the hcp one in our runs, and its energies of steps on fcc Co(100) are 53 to 71% above PBEsol's."}], "members": [{"member": "the A step (close-packed, with a square microfacet) on Cu(111)", "r²SCAN+rVV10": -0.01, "PBEsol": -0.03, "RPBE": -0.04}, {"member": "the A step (close-packed, with a square microfacet) on Ru(0001)", "r²SCAN+rVV10": 0.41, "PBEsol": 0.4, "RPBE": 0.35}, {"member": "the B step (close-packed, with a triangular microfacet) on Al(111)", "r²SCAN+rVV10": 0.38, "PBEsol": 0.27, "RPBE": 0.35}, {"member": "the B step (close-packed, with a triangular microfacet) on Cu(111)", "note": "The binding is unusually sensitive to the k-mesh.", "r²SCAN+rVV10": 0.01, "PBEsol": -0.01, "RPBE": -0.03}, {"member": "the B step (close-packed, with a triangular microfacet) on Ir(111)", "note": "The guest that began in the foot moved by 1.4 Å, and so has largely left that site.", "r²SCAN+rVV10": 0.74, "PBEsol": 0.82, "RPBE": 0.6}, {"member": "the B step (close-packed, with a triangular microfacet) on Rh(111)", "note": "This metal is nearly magnetic, and spin wasn't tried, so r²SCAN+rVV10's values may not be of its lowest state.", "r²SCAN+rVV10": 0.42, "PBEsol": 0.42, "RPBE": 0.35}, {"member": "the B step (close-packed, with a triangular microfacet) on Ru(0001)", "r²SCAN+rVV10": 0.35, "PBEsol": 0.35, "RPBE": 0.3}, {"member": "the B step (close-packed, with a triangular microfacet) on fcc Co(111)", "r²SCAN+rVV10": 0.23, "PBEsol": 0.1, "RPBE": 0.11}, {"member": "the step along [011] on Cu(100)", "r²SCAN+rVV10": 0.19, "PBEsol": 0.16, "RPBE": 0.15}, {"member": "the step along [1-11] on Mo(110)", "r²SCAN+rVV10": 0.3, "PBEsol": 0.24, "RPBE": 0.24}, {"member": "the step along [1-11] on W(110)", "r²SCAN+rVV10": 0.48, "PBEsol": 0.39, "RPBE": 0.39}], "agreement": {"margin": 0.05, "all methods": {"on_each_member's_sign": {"agree": 9, "disagree": 0, "too_close_to_tell": 2}, "on_each_pair's_order": {"agree": 41, "disagree": 0, "too_close_to_tell": 14}}, "PBEsol against r²SCAN+rVV10": {"on_each_member's_sign": {"agree": 9, "disagree": 0, "too_close_to_tell": 2}, "on_each_pair's_order": {"agree": 43, "disagree": 0, "too_close_to_tell": 12}, "mean_difference": -0.0355, "mean_absolute_difference_as_percent_of_the_mean_size": 15.6, "mean_absolute_difference_in_changes_between_members_as_percent_of_their_mean_size": 27.7}, "RPBE against r²SCAN+rVV10": {"on_each_member's_sign": {"agree": 9, "disagree": 0, "too_close_to_tell": 2}, "on_each_pair's_order": {"agree": 43, "disagree": 0, "too_close_to_tell": 12}, "mean_difference": -0.0664, "mean_absolute_difference_as_percent_of_the_mean_size": 20.7, "mean_absolute_difference_in_changes_between_members_as_percent_of_their_mean_size": 16.7}}}, {"quantity": "the energy in the edge, relative to that in the terrace, in eV", "methods_and_checks": [{"for": ["the A step (close-packed, with a square microfacet) on Cu(111)", "the B step (close-packed, with a triangular microfacet) on Cu(111)", "the step along [011] on Cu(100)"], "about": "Single points in VASP on PBEsol's structures, each stretched to the method's own bulk lattice, at 0 K and with no reconstruction. The k-mesh is about 1.4 times as dense each way as our usual one. The method missed our check of whether guests gather at steps: r²SCAN+rVV10 matched 27 of 29 observations on our usual k-mesh, but so does always guessing steps. The cell's size is the largest numerical error that we found. In PBEsol tests of guests on Cu, Mo and Ru, terraces about 1.5 times as wide moved the binding by 0.01 to 0.12 eV, which is 5 to 40% of those over 0.1 eV."}, {"for": ["the A step (close-packed, with a square microfacet) on Ru(0001)", "the B step (close-packed, with a triangular microfacet) on Ir(111)", "the B step (close-packed, with a triangular microfacet) on Rh(111)", "the B step (close-packed, with a triangular microfacet) on Ru(0001)", "the step along [1-11] on Mo(110)", "the step along [1-11] on W(110)"], "about": "Single points in VASP on PBEsol's structures, each stretched to the method's own bulk lattice, at 0 K and with no reconstruction. The method missed our check of whether guests gather at steps: r²SCAN+rVV10 matched 27 of 29 observations on our usual k-mesh, but so does always guessing steps. The cell's size is the largest numerical error that we found. In PBEsol tests of guests on Cu, Mo and Ru, terraces about 1.5 times as wide moved the binding by 0.01 to 0.12 eV, which is 5 to 40% of those over 0.1 eV."}, {"for": ["the B step (close-packed, with a triangular microfacet) on Al(111)"], "about": "Single points in VASP on PBEsol's structures, each stretched to the method's own bulk lattice, at 0 K and with no reconstruction. The k-mesh is about 1.7 times as dense each way as our usual one. The method missed our check of whether guests gather at steps: r²SCAN+rVV10 matched 27 of 29 observations on our usual k-mesh, but so does always guessing steps. The cell's size is the largest numerical error that we found. In PBEsol tests of guests on Cu, Mo and Ru, terraces about 1.5 times as wide moved the binding by 0.01 to 0.12 eV, which is 5 to 40% of those over 0.1 eV."}, {"for": ["the B step (close-packed, with a triangular microfacet) on fcc Co(111)"], "about": "Single points in VASP on PBEsol's structures, each stretched to the method's own bulk lattice, at 0 K and with no reconstruction. The method missed our check of whether guests gather at steps: r²SCAN+rVV10 matched 27 of 29 observations on our usual k-mesh, but so does always guessing steps. The cell's size is the largest numerical error that we found. In PBEsol tests of guests on Cu, Mo and Ru, terraces about 1.5 times as wide moved the binding by 0.01 to 0.12 eV, which is 5 to 40% of those over 0.1 eV. For cobalt, r²SCAN+rVV10 may be unreliable. Unlike PBEsol, RPBE and the LDA, it puts the fcc crystal below the hcp one in our runs, and its energies of steps on fcc Co(100) are 53 to 71% above PBEsol's."}], "members": [{"member": "the A step (close-packed, with a square microfacet) on Cu(111)", "r²SCAN+rVV10": 0.01, "PBEsol": 0.03, "RPBE": 0.04}, {"member": "the A step (close-packed, with a square microfacet) on Ru(0001)", "r²SCAN+rVV10": -0.41, "PBEsol": -0.4, "RPBE": -0.35}, {"member": "the B step (close-packed, with a triangular microfacet) on Al(111)", "r²SCAN+rVV10": -0.13, "PBEsol": -0.1, "RPBE": -0.13}, {"member": "the B step (close-packed, with a triangular microfacet) on Cu(111)", "note": "The binding is unusually sensitive to the k-mesh.", "r²SCAN+rVV10": -0.01, "PBEsol": 0.01, "RPBE": 0.03}, {"member": "the B step (close-packed, with a triangular microfacet) on Ir(111)", "note": "The guest that began in the foot moved by 1.4 Å, and so has largely left that site.", "r²SCAN+rVV10": -0.88, "PBEsol": -0.86, "RPBE": -0.75}, {"member": "the B step (close-packed, with a triangular microfacet) on Rh(111)", "note": "This metal is nearly magnetic, and spin wasn't tried, so r²SCAN+rVV10's values may not be of its lowest state.", "r²SCAN+rVV10": -0.42, "PBEsol": -0.42, "RPBE": -0.35}, {"member": "the B step (close-packed, with a triangular microfacet) on Ru(0001)", "r²SCAN+rVV10": -0.35, "PBEsol": -0.35, "RPBE": -0.3}, {"member": "the B step (close-packed, with a triangular microfacet) on fcc Co(111)", "r²SCAN+rVV10": -0.23, "PBEsol": -0.1, "RPBE": -0.11}, {"member": "the step along [011] on Cu(100)", "r²SCAN+rVV10": -0.19, "PBEsol": -0.16, "RPBE": -0.15}, {"member": "the step along [1-11] on Mo(110)", "r²SCAN+rVV10": -0.3, "PBEsol": -0.24, "RPBE": -0.24}, {"member": "the step along [1-11] on W(110)", "r²SCAN+rVV10": -0.48, "PBEsol": -0.39, "RPBE": -0.39}], "agreement": {"margin": 0.05, "all methods": {"on_each_member's_sign": {"agree": 9, "disagree": 0, "too_close_to_tell": 2}, "on_each_pair's_order": {"agree": 44, "disagree": 0, "too_close_to_tell": 11}}, "PBEsol against r²SCAN+rVV10": {"on_each_member's_sign": {"agree": 9, "disagree": 0, "too_close_to_tell": 2}, "on_each_pair's_order": {"agree": 46, "disagree": 0, "too_close_to_tell": 9}, "mean_difference": 0.0373, "mean_absolute_difference_as_percent_of_the_mean_size": 12.0, "mean_absolute_difference_in_changes_between_members_as_percent_of_their_mean_size": 15.3}, "RPBE against r²SCAN+rVV10": {"on_each_member's_sign": {"agree": 9, "disagree": 0, "too_close_to_tell": 2}, "on_each_pair's_order": {"agree": 45, "disagree": 0, "too_close_to_tell": 10}, "mean_difference": 0.0627, "mean_absolute_difference_as_percent_of_the_mean_size": 20.2, "mean_absolute_difference_in_changes_between_members_as_percent_of_their_mean_size": 15.9}}}, {"quantity": "the energy in the foot, relative to that in the terrace, in eV", "methods_and_checks": [{"for": ["the A step (close-packed, with a square microfacet) on Cu(111)", "the B step (close-packed, with a triangular microfacet) on Cu(111)", "the step along [011] on Cu(100)"], "about": "Single points in VASP on PBEsol's structures, each stretched to the method's own bulk lattice, at 0 K and with no reconstruction. The k-mesh is about 1.4 times as dense each way as our usual one. The method missed our check of whether guests gather at steps: r²SCAN+rVV10 matched 27 of 29 observations on our usual k-mesh, but so does always guessing steps. The cell's size is the largest numerical error that we found. In PBEsol tests of guests on Cu, Mo and Ru, terraces about 1.5 times as wide moved the binding by 0.01 to 0.12 eV, which is 5 to 40% of those over 0.1 eV."}, {"for": ["the A step (close-packed, with a square microfacet) on Ru(0001)", "the B step (close-packed, with a triangular microfacet) on Ir(111)", "the B step (close-packed, with a triangular microfacet) on Rh(111)", "the B step (close-packed, with a triangular microfacet) on Ru(0001)", "the step along [1-11] on Mo(110)", "the step along [1-11] on W(110)"], "about": "Single points in VASP on PBEsol's structures, each stretched to the method's own bulk lattice, at 0 K and with no reconstruction. The method missed our check of whether guests gather at steps: r²SCAN+rVV10 matched 27 of 29 observations on our usual k-mesh, but so does always guessing steps. The cell's size is the largest numerical error that we found. In PBEsol tests of guests on Cu, Mo and Ru, terraces about 1.5 times as wide moved the binding by 0.01 to 0.12 eV, which is 5 to 40% of those over 0.1 eV."}, {"for": ["the B step (close-packed, with a triangular microfacet) on Al(111)"], "about": "Single points in VASP on PBEsol's structures, each stretched to the method's own bulk lattice, at 0 K and with no reconstruction. The k-mesh is about 1.7 times as dense each way as our usual one. The method missed our check of whether guests gather at steps: r²SCAN+rVV10 matched 27 of 29 observations on our usual k-mesh, but so does always guessing steps. The cell's size is the largest numerical error that we found. In PBEsol tests of guests on Cu, Mo and Ru, terraces about 1.5 times as wide moved the binding by 0.01 to 0.12 eV, which is 5 to 40% of those over 0.1 eV."}, {"for": ["the B step (close-packed, with a triangular microfacet) on fcc Co(111)"], "about": "Single points in VASP on PBEsol's structures, each stretched to the method's own bulk lattice, at 0 K and with no reconstruction. The method missed our check of whether guests gather at steps: r²SCAN+rVV10 matched 27 of 29 observations on our usual k-mesh, but so does always guessing steps. The cell's size is the largest numerical error that we found. In PBEsol tests of guests on Cu, Mo and Ru, terraces about 1.5 times as wide moved the binding by 0.01 to 0.12 eV, which is 5 to 40% of those over 0.1 eV. For cobalt, r²SCAN+rVV10 may be unreliable. Unlike PBEsol, RPBE and the LDA, it puts the fcc crystal below the hcp one in our runs, and its energies of steps on fcc Co(100) are 53 to 71% above PBEsol's."}], "members": [{"member": "the A step (close-packed, with a square microfacet) on Cu(111)", "r²SCAN+rVV10": 0.21, "PBEsol": 0.17, "RPBE": 0.16}, {"member": "the A step (close-packed, with a square microfacet) on Ru(0001)", "r²SCAN+rVV10": 0.5, "PBEsol": 0.49, "RPBE": 0.41}, {"member": "the B step (close-packed, with a triangular microfacet) on Al(111)", "r²SCAN+rVV10": 0.08, "PBEsol": 0.06, "RPBE": 0.08}, {"member": "the B step (close-packed, with a triangular microfacet) on Cu(111)", "note": "The binding is unusually sensitive to the k-mesh.", "r²SCAN+rVV10": 0.28, "PBEsol": 0.22, "RPBE": 0.18}, {"member": "the B step (close-packed, with a triangular microfacet) on Ir(111)", "note": "The guest that began in the foot moved by 1.4 Å, and so has largely left that site.", "r²SCAN+rVV10": 0.01, "PBEsol": 0.21, "RPBE": 0.03}, {"member": "the B step (close-packed, with a triangular microfacet) on Rh(111)", "note": "This metal is nearly magnetic, and spin wasn't tried, so r²SCAN+rVV10's values may not be of its lowest state.", "r²SCAN+rVV10": 0.3, "PBEsol": 0.32, "RPBE": 0.23}, {"member": "the B step (close-packed, with a triangular microfacet) on Ru(0001)", "r²SCAN+rVV10": 0.71, "PBEsol": 0.7, "RPBE": 0.59}, {"member": "the B step (close-packed, with a triangular microfacet) on fcc Co(111)", "r²SCAN+rVV10": 0.5, "PBEsol": 0.45, "RPBE": 0.39}, {"member": "the step along [011] on Cu(100)", "r²SCAN+rVV10": 0.04, "PBEsol": 0.0, "RPBE": -0.02}, {"member": "the step along [1-11] on Mo(110)", "r²SCAN+rVV10": 0.89, "PBEsol": 0.82, "RPBE": 0.79}, {"member": "the step along [1-11] on W(110)", "r²SCAN+rVV10": 1.17, "PBEsol": 1.09, "RPBE": 1.04}], "agreement": {"margin": 0.05, "all methods": {"on_each_member's_sign": {"agree": 9, "disagree": 0, "too_close_to_tell": 2}, "on_each_pair's_order": {"agree": 47, "disagree": 1, "too_close_to_tell": 7}}, "PBEsol against r²SCAN+rVV10": {"on_each_member's_sign": {"agree": 9, "disagree": 0, "too_close_to_tell": 2}, "on_each_pair's_order": {"agree": 47, "disagree": 1, "too_close_to_tell": 7}, "mean_difference": -0.0145, "mean_absolute_difference_as_percent_of_the_mean_size": 12.8, "mean_absolute_difference_in_changes_between_members_as_percent_of_their_mean_size": 16.9}, "RPBE against r²SCAN+rVV10": {"on_each_member's_sign": {"agree": 9, "disagree": 0, "too_close_to_tell": 2}, "on_each_pair's_order": {"agree": 49, "disagree": 0, "too_close_to_tell": 6}, "mean_difference": -0.0736, "mean_absolute_difference_as_percent_of_the_mean_size": 18.1, "mean_absolute_difference_in_changes_between_members_as_percent_of_their_mean_size": 12.8}}}, {"quantity": "the energy added against the step, relative to that in the terrace, in eV", "methods_and_checks": [{"for": ["the A step (close-packed, with a square microfacet) on Cu(111)", "the B step (close-packed, with a triangular microfacet) on Cu(111)", "the step along [011] on Cu(100)"], "about": "Single points in VASP on PBEsol's structures, each stretched to the method's own bulk lattice, at 0 K and with no reconstruction. The k-mesh is about 1.4 times as dense each way as our usual one. The method missed our check of whether guests gather at steps: r²SCAN+rVV10 matched 27 of 29 observations on our usual k-mesh, but so does always guessing steps. The cell's size is the largest numerical error that we found. In PBEsol tests of guests on Cu, Mo and Ru, terraces about 1.5 times as wide moved the binding by 0.01 to 0.12 eV, which is 5 to 40% of those over 0.1 eV."}, {"for": ["the A step (close-packed, with a square microfacet) on Ru(0001)", "the B step (close-packed, with a triangular microfacet) on Ir(111)", "the B step (close-packed, with a triangular microfacet) on Rh(111)", "the B step (close-packed, with a triangular microfacet) on Ru(0001)", "the step along [1-11] on Mo(110)", "the step along [1-11] on W(110)"], "about": "Single points in VASP on PBEsol's structures, each stretched to the method's own bulk lattice, at 0 K and with no reconstruction. The method missed our check of whether guests gather at steps: r²SCAN+rVV10 matched 27 of 29 observations on our usual k-mesh, but so does always guessing steps. The cell's size is the largest numerical error that we found. In PBEsol tests of guests on Cu, Mo and Ru, terraces about 1.5 times as wide moved the binding by 0.01 to 0.12 eV, which is 5 to 40% of those over 0.1 eV."}, {"for": ["the B step (close-packed, with a triangular microfacet) on Al(111)"], "about": "Single points in VASP on PBEsol's structures, each stretched to the method's own bulk lattice, at 0 K and with no reconstruction. The k-mesh is about 1.7 times as dense each way as our usual one. The method missed our check of whether guests gather at steps: r²SCAN+rVV10 matched 27 of 29 observations on our usual k-mesh, but so does always guessing steps. The cell's size is the largest numerical error that we found. In PBEsol tests of guests on Cu, Mo and Ru, terraces about 1.5 times as wide moved the binding by 0.01 to 0.12 eV, which is 5 to 40% of those over 0.1 eV."}, {"for": ["the B step (close-packed, with a triangular microfacet) on fcc Co(111)"], "about": "Single points in VASP on PBEsol's structures, each stretched to the method's own bulk lattice, at 0 K and with no reconstruction. The method missed our check of whether guests gather at steps: r²SCAN+rVV10 matched 27 of 29 observations on our usual k-mesh, but so does always guessing steps. The cell's size is the largest numerical error that we found. In PBEsol tests of guests on Cu, Mo and Ru, terraces about 1.5 times as wide moved the binding by 0.01 to 0.12 eV, which is 5 to 40% of those over 0.1 eV. For cobalt, r²SCAN+rVV10 may be unreliable. Unlike PBEsol, RPBE and the LDA, it puts the fcc crystal below the hcp one in our runs, and its energies of steps on fcc Co(100) are 53 to 71% above PBEsol's."}], "members": [{"member": "the A step (close-packed, with a square microfacet) on Cu(111)", "r²SCAN+rVV10": 0.4, "PBEsol": 0.43, "RPBE": 0.38}, {"member": "the A step (close-packed, with a square microfacet) on Ru(0001)", "r²SCAN+rVV10": -0.36, "PBEsol": -0.33, "RPBE": -0.3}, {"member": "the B step (close-packed, with a triangular microfacet) on Al(111)", "r²SCAN+rVV10": -0.38, "PBEsol": -0.27, "RPBE": -0.35}, {"member": "the B step (close-packed, with a triangular microfacet) on Cu(111)", "note": "The binding is unusually sensitive to the k-mesh.", "r²SCAN+rVV10": 0.45, "PBEsol": 0.48, "RPBE": 0.46}, {"member": "the B step (close-packed, with a triangular microfacet) on Ir(111)", "note": "The guest that began in the foot moved by 1.4 Å, and so has largely left that site.", "r²SCAN+rVV10": -0.78, "PBEsol": -0.75, "RPBE": -0.65}, {"member": "the B step (close-packed, with a triangular microfacet) on Rh(111)", "note": "This metal is nearly magnetic, and spin wasn't tried, so r²SCAN+rVV10's values may not be of its lowest state.", "r²SCAN+rVV10": -0.11, "PBEsol": -0.08, "RPBE": -0.05}, {"member": "the B step (close-packed, with a triangular microfacet) on Ru(0001)", "r²SCAN+rVV10": 0.06, "PBEsol": 0.05, "RPBE": 0.07}, {"member": "the B step (close-packed, with a triangular microfacet) on fcc Co(111)", "r²SCAN+rVV10": 0.28, "PBEsol": 0.49, "RPBE": 0.42}, {"member": "the step along [011] on Cu(100)", "r²SCAN+rVV10": 0.2, "PBEsol": 0.23, "RPBE": 0.17}, {"member": "the step along [1-11] on Mo(110)", "r²SCAN+rVV10": 0.14, "PBEsol": 0.19, "RPBE": 0.16}, {"member": "the step along [1-11] on W(110)", "r²SCAN+rVV10": -0.37, "PBEsol": -0.28, "RPBE": -0.32}], "agreement": {"margin": 0.05, "all methods": {"on_each_member's_sign": {"agree": 9, "disagree": 0, "too_close_to_tell": 2}, "on_each_pair's_order": {"agree": 48, "disagree": 1, "too_close_to_tell": 6}}, "PBEsol against r²SCAN+rVV10": {"on_each_member's_sign": {"agree": 10, "disagree": 0, "too_close_to_tell": 1}, "on_each_pair's_order": {"agree": 48, "disagree": 1, "too_close_to_tell": 6}, "mean_difference": 0.0573, "mean_absolute_difference_as_percent_of_the_mean_size": 18.4, "mean_absolute_difference_in_changes_between_members_as_percent_of_their_mean_size": 13.0}, "RPBE against r²SCAN+rVV10": {"on_each_member's_sign": {"agree": 10, "disagree": 0, "too_close_to_tell": 1}, "on_each_pair's_order": {"agree": 48, "disagree": 0, "too_close_to_tell": 7}, "mean_difference": 0.0418, "mean_absolute_difference_as_percent_of_the_mean_size": 15.9, "mean_absolute_difference_in_changes_between_members_as_percent_of_their_mean_size": 13.7}}}, {"quantity": "the energy added on the terrace, relative to that in the terrace, in eV", "methods_and_checks": [{"for": ["the A step (close-packed, with a square microfacet) on Cu(111)", "the B step (close-packed, with a triangular microfacet) on Cu(111)", "the step along [011] on Cu(100)"], "about": "Single points in VASP on PBEsol's structures, each stretched to the method's own bulk lattice, at 0 K and with no reconstruction. The k-mesh is about 1.4 times as dense each way as our usual one. The method missed our check of whether guests gather at steps: r²SCAN+rVV10 matched 27 of 29 observations on our usual k-mesh, but so does always guessing steps. The cell's size is the largest numerical error that we found. In PBEsol tests of guests on Cu, Mo and Ru, terraces about 1.5 times as wide moved the binding by 0.01 to 0.12 eV, which is 5 to 40% of those over 0.1 eV."}, {"for": ["the A step (close-packed, with a square microfacet) on Ru(0001)", "the B step (close-packed, with a triangular microfacet) on Ir(111)", "the B step (close-packed, with a triangular microfacet) on Rh(111)", "the B step (close-packed, with a triangular microfacet) on Ru(0001)", "the step along [1-11] on Mo(110)", "the step along [1-11] on W(110)"], "about": "Single points in VASP on PBEsol's structures, each stretched to the method's own bulk lattice, at 0 K and with no reconstruction. The method missed our check of whether guests gather at steps: r²SCAN+rVV10 matched 27 of 29 observations on our usual k-mesh, but so does always guessing steps. The cell's size is the largest numerical error that we found. In PBEsol tests of guests on Cu, Mo and Ru, terraces about 1.5 times as wide moved the binding by 0.01 to 0.12 eV, which is 5 to 40% of those over 0.1 eV."}, {"for": ["the B step (close-packed, with a triangular microfacet) on Al(111)"], "about": "Single points in VASP on PBEsol's structures, each stretched to the method's own bulk lattice, at 0 K and with no reconstruction. The k-mesh is about 1.7 times as dense each way as our usual one. The method missed our check of whether guests gather at steps: r²SCAN+rVV10 matched 27 of 29 observations on our usual k-mesh, but so does always guessing steps. The cell's size is the largest numerical error that we found. In PBEsol tests of guests on Cu, Mo and Ru, terraces about 1.5 times as wide moved the binding by 0.01 to 0.12 eV, which is 5 to 40% of those over 0.1 eV."}, {"for": ["the B step (close-packed, with a triangular microfacet) on fcc Co(111)"], "about": "Single points in VASP on PBEsol's structures, each stretched to the method's own bulk lattice, at 0 K and with no reconstruction. The method missed our check of whether guests gather at steps: r²SCAN+rVV10 matched 27 of 29 observations on our usual k-mesh, but so does always guessing steps. The cell's size is the largest numerical error that we found. In PBEsol tests of guests on Cu, Mo and Ru, terraces about 1.5 times as wide moved the binding by 0.01 to 0.12 eV, which is 5 to 40% of those over 0.1 eV. For cobalt, r²SCAN+rVV10 may be unreliable. Unlike PBEsol, RPBE and the LDA, it puts the fcc crystal below the hcp one in our runs, and its energies of steps on fcc Co(100) are 53 to 71% above PBEsol's."}], "members": [{"member": "the A step (close-packed, with a square microfacet) on Cu(111)", "r²SCAN+rVV10": 1.44, "PBEsol": 1.47, "RPBE": 1.26}, {"member": "the A step (close-packed, with a square microfacet) on Ru(0001)", "r²SCAN+rVV10": 0.8, "PBEsol": 0.88, "RPBE": 0.75}, {"member": "the B step (close-packed, with a triangular microfacet) on Al(111)", "r²SCAN+rVV10": 0.37, "PBEsol": 0.49, "RPBE": 0.28}, {"member": "the B step (close-packed, with a triangular microfacet) on Cu(111)", "note": "The binding is unusually sensitive to the k-mesh.", "r²SCAN+rVV10": 1.43, "PBEsol": 1.47, "RPBE": 1.29}, {"member": "the B step (close-packed, with a triangular microfacet) on Ir(111)", "note": "The guest that began in the foot moved by 1.4 Å, and so has largely left that site.", "r²SCAN+rVV10": -0.14, "PBEsol": -0.04, "RPBE": -0.15}, {"member": "the B step (close-packed, with a triangular microfacet) on Rh(111)", "note": "This metal is nearly magnetic, and spin wasn't tried, so r²SCAN+rVV10's values may not be of its lowest state.", "r²SCAN+rVV10": 0.71, "PBEsol": 0.8, "RPBE": 0.66}, {"member": "the B step (close-packed, with a triangular microfacet) on Ru(0001)", "r²SCAN+rVV10": 0.8, "PBEsol": 0.88, "RPBE": 0.75}, {"member": "the B step (close-packed, with a triangular microfacet) on fcc Co(111)", "r²SCAN+rVV10": 1.33, "PBEsol": 1.43, "RPBE": 1.21}, {"member": "the step along [011] on Cu(100)", "r²SCAN+rVV10": 0.58, "PBEsol": 0.63, "RPBE": 0.48}, {"member": "the step along [1-11] on Mo(110)", "r²SCAN+rVV10": 0.94, "PBEsol": 1.0, "RPBE": 0.84}, {"member": "the step along [1-11] on W(110)", "r²SCAN+rVV10": 0.28, "PBEsol": 0.39, "RPBE": 0.22}], "agreement": {"margin": 0.05, "all methods": {"on_each_member's_sign": {"agree": 10, "disagree": 0, "too_close_to_tell": 1}, "on_each_pair's_order": {"agree": 51, "disagree": 0, "too_close_to_tell": 4}}, "PBEsol against r²SCAN+rVV10": {"on_each_member's_sign": {"agree": 10, "disagree": 0, "too_close_to_tell": 1}, "on_each_pair's_order": {"agree": 51, "disagree": 0, "too_close_to_tell": 4}, "mean_difference": 0.0782, "mean_absolute_difference_as_percent_of_the_mean_size": 9.8, "mean_absolute_difference_in_changes_between_members_as_percent_of_their_mean_size": 6.0}, "RPBE against r²SCAN+rVV10": {"on_each_member's_sign": {"agree": 11, "disagree": 0}, "on_each_pair's_order": {"agree": 52, "disagree": 0, "too_close_to_tell": 3}, "mean_difference": -0.0864, "mean_absolute_difference_as_percent_of_the_mean_size": 10.8, "mean_absolute_difference_in_changes_between_members_as_percent_of_their_mean_size": 9.6}}}]}